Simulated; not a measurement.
{"formula": "Gd6IrI10", "space_group": "P-1", "property": "Bader charges", "method": {"name": "r²SCAN+rVV10, with Bader's analysis of the density", "program": "our DFT code", "known_error": "In our tests on over 100 crystals, our DFT code's and VASP's mean charges of an element differed by 0.01 e in the median, and by about 0.3 e at most, in perchlorates, where our DFT code's match a calculation with all the electrons."}, "notes": ["Sites are numbered by element in the order of the structure's list, and are given only where an element's atoms differ by 0.05 e or more.", "A Bader charge is not an oxidation state: in a salt it's usually smaller, and in an alloy it also counts how the atoms share the space.", "Our own script averages the atoms' charges, and gives any maximum of the density on a bond between two like atoms of a non-metal or metalloid to those atoms.", "The values leave out spin–orbit coupling.", "The remaining notes are on the crystal's structure and ground state.", "r²SCAN+rVV10 can choose the wrong magnetic order, or give one to a crystal that really has none."], "caution": "The crystal's structure or ground state is in some doubt; see the notes after the results.", "values": {"mean_charges_e": {"Gd": 1.63, "Ir": -2.9, "I": -0.69}, "charges_of_unlike_sites_e": {"Gd1": 1.6, "Gd2": 1.64, "Gd3": 1.66, "I1": -0.7, "I2": -0.68, "I3": -0.7, "I4": -0.65, "I5": -0.72}, "mean_basin_volumes_Å3": {"Gd": 19.3, "Ir": 38.0, "I": 48.1}}, "structure": {"cell": {"a": 7.688, "b": 9.595, "c": 9.678, "alpha": 107.81, "beta": 97.25, "gamma": 105.32}, "sites": [["Gd", "2i", 0.0289, 0.7158, 0.9152], ["Gd", "2i", 0.1142, 0.0396, 0.7534], ["Gd", "2i", 0.3627, 0.1331, 0.1727], ["Ir", "1a", 0, 0, 0], ["I", "2i", 0.0885, 0.3732, 0.8157], ["I", "2i", 0.2053, 0.7299, 0.6404], ["I", "2i", 0.2719, 0.0909, 0.4676], ["I", "2i", 0.364, 0.4645, 0.2772], ["I", "2i", 0.4503, 0.812, 0.0935]], "relaxed_in": "r²SCAN+rVV10", "starting_structure": "a guess, made by putting other elements into another crystal's structure, and relaxing or resizing it with learned potentials"}, "ground_state": {"method": "r²SCAN+rVV10", "program": "our DFT code", "energy_above_hull_meV_per_atom": 0, "magnetic_order": "antiferromagnetic", "kind_of_order_is_decided_in_this_method": false}, "notes_on_the_results": {"notes": ["The remaining notes are on the crystal's structure and ground state.", "The magnetic order is undecided, since the lowest states are too close to rank with confidence.", "The ground state's band edges weren't searched for again with spin–orbit coupling, so its gap with that may be too wide.", "In r²SCAN+rVV10, a gap as narrow as this crystal's is often half the real one, or less."]}, "run_times": {"this_property": ["Our DFT code, r²SCAN+rVV10 single point with Bader charges (34 atoms, 40 k-points, spin-polarised): 6.2 min on 16 vCPUs (Intel Xeon)."]}}